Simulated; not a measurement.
{"capacitor": "A film of tetragonal (P4₂/nmc) HfO₂ (100), 8 cation planes thick, at the polar bulk's lattice, between Rh(110) electrodes", "model": "It's a periodic stack at 0 K, which starts as one domain with abrupt, coherent interfaces, though the search may move their outermost anions. One slab of the electrode joins the film's top to the next image's bottom, which shorts the capacitor. The cell's area is 78.5 Å², each plane has 6 of the film's cations, and the electrodes are strained onto it. Below, the bulk is a crystal that is held at the film's lattice in the plane, and relaxed across it. Unless a change is named, the film starts stoichiometric, with each face ending in half of a plane of O, one for each outermost cation. The face's indices are those of the fluorite's cube, and the fourfold axis lies in the plane, along the polar bulk's long axis. Polarisation is counted from the cubic fluorite's, with every O kept between its two planes of cations.", "method": "Plane-wave PAW DFT in VASP 6.6.1 at 520 eV, with 2 irreducible k-points, Gaussian smearing of 0.15 eV and no spin. For each face the learned potential PET-MAD proposed structures, from a basin-hopping search of the registry and the outermost atoms' places, at one orientation of the electrode. Where it found several low ones, they were ranked by three DFT steps each, in a film of 6 cation planes whose middle was held as in the bulk. The whole stack's atoms and its third cell vector were then relaxed in r²SCAN+rVV10, with PET-MAD proposing the steps. Every other method is a single point on that structure. A barrier is the distance from the Fermi level to the film's band edge, extrapolated to its outermost cations along the straight line of the electrostatic potential at its middle's atoms, whose slope is the field. In a polar (001) fluorite that line is fitted with a tail from each face, which falls to 31% a plane, so its field is the one that the middle would have without the faces' distortions. r²SCAN+rVV10's edges are those of a crystal that repeats the film's middle, on a Γ-centred mesh and without spin–orbit coupling. Each other method's edges are those, moved by its difference from r²SCAN+rVV10 in the bulk. r²SCAN+rVV10, PBEsol, LDA and RPBE, whose gaps are too small, are each self-consistent in the whole stack, as is TASK, whose gap is wider. The values with HSE06's edges keep r²SCAN+rVV10's potential and Fermi level in the stack. The polarisation is the Berry phase of the crystal that repeats the middle, and the displacement field adds the electrons' response to the film's field, by PBEsol's optical permittivity. A layer's offset is null where it lacks a fifth or more of the bulk's anions. A contact is a pair within 1.2 times the sum of its covalent radii, and isn't a bond where anions lie between two metals.", "known_errors": "These ideal interfaces miss our marks against measured ones, which are rough, oxidised and full of defects. Our 52 barriers with HSE06's edges are a mean of 0.6 eV (28%) off, counting three that we couldn't calculate as wholly wrong, and their changes between electrodes 0.47 eV (94%), with 71% of signs right. In GaN the Fermi level always came out too near the valence band, by up to 1.2 eV. In our own tests, HSE06 in the whole stack differed from its edges alone by a mean of 0.15 eV, and by up to 0.7 (25%). An electrode twice as thick moved two stacks' barriers by up to 0.07 eV (3%), and Quantum ESPRESSO matched VASP's PBEsol barriers to a mean of 0.01 eV (under 1%). These energies have no measured values to be checked against. Faces of nearly the same energy can have very different barriers, and the search can miss a lower one. Between HfO₂, Hf₀.₅Zr₀.₅O₂ and ZrO₂ on one electrode, beyond the usual shift between those films, 30% of the barriers differed by over 0.25 eV (14% of their mean), and the worst by 2.5 eV, which can reverse the change on switching. So such a difference may come from the face that was found, and not from the film or electrode.", "numerical_checks": "The relaxation took 14 DFT points, and left a largest force of 0.030 eV/Å. A single point with spin ended with no moment over 0.05 µB. A finer k-mesh moves PBEsol's barriers by up to 0.010 eV (0.2% of its gap), and the voltage across the film from -0.161 to -0.159 V (by 2%).", "the_film's_bulk": {"lattice": "held at the film's in the plane", "atoms_in_its_cell": 12, "that_cell's_r²SCAN+rVV10_edges_A": [5.221, 5.012, 5.038], "angles_deg": [90.0, 90.0, 90.0], "gaps_eV": {"r²SCAN+rVV10": 5.2, "PBEsol": 4.57, "LDA": 4.48, "RPBE": 4.8, "TASK": 6.04, "HSE06": 6.28}, "the_polar_phase's_r²SCAN+rVV10_polarisation_across_the_film_uC_per_cm2": 54.8, "its_PBEsol_optical_permittivity": 5.0}, "the_electrodes": {"crystal": "fcc Rh", "face": "Rh(110)", "r²SCAN+rVV10_bulk_a_b_c_A": [3.795, 3.795, 3.795], "principal_strains_to_fit_the_film_percent": [-1.0, -2.7], "atomic_planes": 7, "atoms_in_its_first_plane": {"Rh": 8}}, "against_the_polar_film": {"about": "Both capacitors have the same atoms and the polar bulk's lattice in the plane, and each has its own lowest interfaces.", "this_film": "It stays tetragonal.", "the_polar_film": "It stays polar, with 106% of the bulk's polarisation across its middle.", "energy_over_the_polar_capacitor_meV_per_formula_unit": {"r²SCAN+rVV10": 84.0, "PBEsol": 74.0, "LDA": 83.0, "RPBE": 40.0, "the_methods_agree_in_sign": "yes", "PBEsol_on_a_finer_k-mesh": 73.0}, "the_same_for_the_bulk_crystals_in_that_plane_meV_per_formula_unit": {"r²SCAN+rVV10": 90.0, "PBEsol": 83.0, "LDA": 81.0, "RPBE": 84.0}, "what_the_two_interfaces_and_the_field_add_to_that_difference_J_per_m2": {"r²SCAN+rVV10": -0.07, "PBEsol": -0.08, "LDA": 0.02, "RPBE": -0.43}}, "the_film": {"outcome": "It stays tetragonal.", "between_the_outermost_cation_planes_A": 17.67, "barriers_at_the_bottom_and_top_eV": {"HSE06's edges on r²SCAN+rVV10's line-up": {"for_electrons": [2.71, 2.54], "for_holes": [3.58, 3.75]}, "r²SCAN+rVV10": {"for_electrons": [2.33, 2.16], "for_holes": [2.88, 3.04]}, "PBEsol": {"for_electrons": [2.02, 1.85], "for_holes": [2.56, 2.72]}, "LDA": {"for_electrons": [1.93, 1.77], "for_holes": [2.56, 2.72]}, "RPBE": {"for_electrons": [2.19, 2.03], "for_holes": [2.62, 2.78]}, "TASK": {"for_electrons": [2.81, 2.63], "for_holes": [3.23, 3.41]}, "PBEsol_on_a_finer_k-mesh": {"for_electrons": [2.01, 1.85], "for_holes": [2.57, 2.73]}}, "upward_field_in_the_film_MV_per_cm": {"r²SCAN+rVV10": -1.0, "PBEsol": -0.9, "LDA": -0.9, "RPBE": -0.9, "TASK": -1.0}, "r²SCAN+rVV10_in_the_middle": {"upward_polarisation_of_its_structure_at_no_field_uC_per_cm2": 7.2, "upward_displacement_field_uC_per_cm2": 6.8, "strain_across_the_film_percent": 0.5}, "r²SCAN+rVV10_cation_planes_from_the_bottom": {"height_A": [0.0, 2.47, 5.05, 7.57, 10.09, 12.64, 15.2, 17.67], "cations'_offset_above_their_layer's_anions_A": [null, 0.01, 0.05, 0.04, 0.02, 0.03, 0.04, null], "that_offset_in_the_bulk_A": [0.0, 0.0, 0.0, 0.0, 0.0, 0.0, 0.0, 0.0], "states_at_the_Fermi_level_per_eV_and_cation": [0.085, 0.0042, 0.00037, 3e-05, 3.3e-05, 0.0004, 0.0041, 0.084], "cations'_mean_Bader_charge_e": [2.53, 2.65, 2.66, 2.65, 2.66, 2.65, 2.65, 2.51]}, "r²SCAN+rVV10_interfaces": {"bottom": {"outermost_cations_to_the_electrode's_first_plane_A": 2.74, "that_plane's_buckling_A": 0.3, "outermost_non-metals'_heights_beyond_those_cations_A": {"O": [0.86, 0.86, 0.95, 0.98, 1.0, 1.06]}, "contacts_from_the_film_to_the_electrode": [{"pair": "O–Rh", "per_nm2": 7.6, "shortest_and_mean_A": [2.0, 2.04]}, {"pair": "Hf–Rh", "per_nm2": 16.6, "shortest_and_mean_A": [2.85, 3.23]}], "the_film_is_reconstructed_here": "Its atoms under the outermost cations lie up to 0.6 Å from the bulk's sites.", "Bader_charge_of_the_electrode's_nearer_half_e_per_nm2": 0.23, "outermost_non-metals'_mean_Bader_charges_e": {"O": -1.2}, "search": "PET-MAD relaxed 192 structures, and DFT tried 4. In J/m² over the chosen one they had 0.00, 0.13, 0.15, 0.10 in r²SCAN+rVV10, roughly, and 0.00, 0.12, 0.13, 0.13 on PET-MAD."}, "top": {"outermost_cations_to_the_electrode's_first_plane_A": 2.71, "that_plane's_buckling_A": 0.31, "outermost_non-metals'_heights_beyond_those_cations_A": {"O": [0.82, 0.82, 0.9, 0.94, 0.98, 1.01]}, "contacts_from_the_film_to_the_electrode": [{"pair": "O–Rh", "per_nm2": 7.6, "shortest_and_mean_A": [2.0, 2.04]}, {"pair": "Hf–Rh", "per_nm2": 17.8, "shortest_and_mean_A": [2.72, 3.24]}], "the_film_is_reconstructed_here": "Its atoms under the outermost cations lie up to 0.7 Å from the bulk's sites.", "Bader_charge_of_the_electrode's_nearer_half_e_per_nm2": 0.02, "outermost_non-metals'_mean_Bader_charges_e": {"O": -1.2}, "search": "PET-MAD relaxed 192 structures, and DFT tried 4. In J/m² over the chosen one they had 0.00, 0.11, 0.13, 0.10 in r²SCAN+rVV10, roughly, and 0.00, 0.09, 0.09, 0.11 on PET-MAD."}}, "r²SCAN+rVV10_structure": {"formula": "O96Hf48Rh56", "cell_A": [[5.221, 0.0, 0.0], [0.0, 15.035, 0.0], [-0.423, -6.23, 31.187]], "only_these_atoms_are_printed": "those from 0.7 Å inside the outermost cations' planes to 3.7 Å outside", "atoms_x_y_z_A": "Rh 3.76 3.80 -2.85; Rh 3.78 7.49 -2.85; Rh 1.15 3.75 -2.84; Rh 1.16 15.03 -2.79; Rh 1.16 7.43 -2.77; Rh 3.78 0.08 -2.73; Rh 1.18 11.23 -2.57; Rh 3.78 11.30 -2.56; O 3.94 8.37 -1.06; O 1.10 6.33 -1.00; O 1.32 14.21 -0.98; O 3.69 1.14 -0.95; O 1.16 3.27 -0.86; O 3.78 4.17 -0.86; Hf 4.77 10.05 -0.19; Hf 2.17 12.53 -0.13; Hf 2.47 7.45 -0.02; Hf 5.07 0.06 0.06; Hf 0.26 4.82 0.13; Hf 2.84 2.66 0.14; Hf 2.45 9.89 17.48; Hf 5.08 7.75 17.53; Hf 4.64 12.47 17.55; Hf 2.03 5.13 17.66; Hf 1.59 0.11 17.88; Hf 4.22 2.45 17.91; O 0.76 9.31 18.48; O 3.37 8.37 18.49; O 3.26 11.41 18.57; O 0.88 13.34 18.61; O 0.66 6.23 18.65; O 3.52 4.24 18.68; Rh 0.72 1.33 20.18; Rh 3.33 1.25 20.19; Rh 3.35 12.47 20.36; Rh 0.74 5.12 20.41; Rh 0.74 12.54 20.44; Rh 0.74 8.81 20.48; Rh 3.35 5.07 20.49; Rh 3.34 8.75 20.49"}}, "run_times": ["r²SCAN+rVV10 relaxation of the film's bulk crystal in VASP, 2 runs (12 atoms): 265 to 678 s each on 32 vCPUs (AMD EPYC).", "r²SCAN+rVV10, PBEsol, LDA, RPBE, TASK band edges of the film's bulk crystal in VASP, 2 runs (12 atoms): 100 to 105 s each on 32 vCPUs (AMD EPYC).", "HSE06 band edges of the film's bulk crystal in VASP, 2 runs (12 atoms): 1,671 to 2,167 s each on 32 vCPUs (AMD EPYC).", "r²SCAN+rVV10 Berry phases and PBEsol optical permittivity of the film's bulk crystal in VASP (12 atoms): 1,045 s on 32 vCPUs (AMD EPYC).", "r²SCAN+rVV10 relaxation of an electrode's bulk crystal in VASP (4 atoms): 387 s on 16 vCPUs (AMD EPYC).", "search for an interface's structure with the learned potential PET-MAD, 4 runs (128 atoms): 622 to 1,002 s each on 32 vCPUs (AMD EPYC, Intel Xeon).", "first relaxation of a capacitor with the learned potential PET-MAD, 16 runs (164 to 200 atoms): 17 to 30 s each on 8 vCPUs (AMD EPYC, Intel Xeon).", "r²SCAN+rVV10 relaxation of a capacitor in VASP, with steps from PET-MAD, 17 runs (164 to 200 atoms): 2,158 to 8,100 s each on 32 vCPUs (AMD EPYC, Intel Xeon).", "r²SCAN+rVV10 single point of a capacitor in VASP, with Bader charges by critic2, 2 runs (200 atoms): 1,687 to 1,957 s each on 32 vCPUs (AMD EPYC, Intel Xeon).", "PBEsol, LDA, RPBE single points of a capacitor in VASP, 2 runs (200 atoms): 2,273 to 3,777 s each on 32 vCPUs (AMD EPYC, Intel Xeon).", "PBEsol single point of a capacitor in VASP, 2 runs (200 atoms): 1,913 to 2,215 s each on 32 vCPUs (AMD EPYC).", "r²SCAN+rVV10 single point of a capacitor with spin in VASP, 2 runs (200 atoms): 4,333 to 4,340 s each on 32 vCPUs (AMD EPYC).", "TASK single point of a capacitor in VASP, 2 runs (200 atoms): 1,548 to 1,593 s each on 32 vCPUs (AMD EPYC).", "r²SCAN+rVV10 band edges and Berry phase of a crystal that repeats the film's middle in VASP, 2 runs (12 atoms): 87 to 91 s each on 32 vCPUs (AMD EPYC)."]}